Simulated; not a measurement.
{"formula": "LiTlCrO4", "space_group": "P6_3", "property": "effective masses", "method": {"name": "r²SCAN without spin–orbit coupling or phonons, as the bare bands' conductivity masses, averaged over each edge's carriers at 300 K", "program": "The DFT code and BoltzTraP2 26.3.1"}, "notes": ["A carrier's mass is the harmonic mean over directions.", "The distance to the next band is the least at one k-point, among the states within 0.1 eV of the edge.", "Spin–orbit coupling on its heavy atoms can change the masses markedly.", "The remaining notes are on the crystal's structure and ground state.", "In a chromate or an alkali metal's vanadate, the gap in r²SCAN can be too wide, as four were by 15 to 23% in our tests."], "caution": "Some of these results are doubtful; see the notes after them.", "values": {"electron_mass_mₑ": 3.9, "electron_masses_by_direction_mₑ": {"in the ab plane": 4.2, "along c": 3.4}, "electron_density_of_states_mass_mₑ": 7.7, "effective_density_of_conduction_states_at_300_K_per_cm3": 5.4e+20, "conduction_bottom_at": "M", "distance_to_the_next_conduction_band_eV": 0.06, "hole_mass_mₑ": 4.3, "hole_masses_by_direction_mₑ": {"in the ab plane": 4.7, "along c": 3.7}, "hole_density_of_states_mass_mₑ": 5.5, "effective_density_of_valence_states_at_300_K_per_cm3": 3.2e+20, "valence_top_at": "K", "distance_to_the_next_valence_band_eV": 0.09}, "structure": {"cell": {"a": 5.331, "c": 9.11}, "sites": [["Li", "2b", "1/3", "2/3", 0], ["Tl", "2a", 0, 0, 0.1651], ["Cr", "2b", "1/3", "2/3", 0.3911], ["O", "2b", "1/3", "2/3", 0.211], ["O", "6c", 0.0385, 0.6597, 0.4497]], "relaxed_in": "r²SCAN", "starting_structure": "a guess, made by putting other elements into another crystal's structure, and relaxing or resizing it with learned potentials"}, "ground_state": {"method": "r²SCAN", "program": "dft", "energy_above_hull_meV_per_atom": 0, "magnetic_order": "none"}, "notes_on_the_results": {"on_the_method": {"known_error": "We have no test on bands as narrow as its electrons' and holes', whose masses depend strongly on the functional, and whose real carriers often hop as small polarons."}}, "run_times": {"this_property": ["r²SCAN single point with band energies (14 atoms, 75 k-points, bands at 36 k-points): 19 s on 4 vCPUs (Intel Xeon).", "r²SCAN single point with band energies, 4 runs (14 atoms, 75 k-points): from 13 s (bands at 200 k-points) to 20 s (bands at 320 k-points) on 16 vCPUs (Intel Xeon), summing to 67 s.", "BoltzTraP2, band interpolation and Boltzmann transport (14 atoms, 8 bands, 350 irreducible k-points): 9 s on 4 vCPUs (AMD EPYC).", "Together these used 20 vCPU-minutes."]}}